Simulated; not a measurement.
{"series": "Core-level shifts of the host's atoms around a guest on a site of B next to a vacancy of N in bulk hexagonal BN", "what_changes": "the guest and the charge, and with them at times the shape or the kind of site", "about": "These values are gathered from the members' own records, and the series may have further members that aren't given here. A pair of members is compared in the methods that have both. The methods disagree on it if two put it in opposite orders, each by more than any stated margin, and it's otherwise too close to tell if one is within that margin. Signs are counted likewise. A percentage is null where the mean size is within the margin. Agreement between methods doesn't show that they're right.", "quantities": [{"quantity": "the N 1s shift of any N that is bonded to H, or else of the defect's own N, or else of the one whose bonds it changes most, or if our count of bonds finds none, of the one within 5.5 Å that has the largest initial-state shift, against its own site in the perfect crystal (or, if it's on none, the mean of the sites), in eV", "methods_and_checks": ["Each is a ΔSCF shift in VASP, with a whole core hole, on r²SCAN's structure in a cell of 168 sites, and is positive for a higher binding energy. A small v is a vacancy. This method missed its lab check: r²SCAN's shifts of hosts' atoms were a mean 56% off those measured for the same bonds at surfaces, at interfaces and in films, mostly too large at charged defects and too small at neutral ones, and its shifts of guests were 89% off. That of Si–H in silicon had the wrong sign, and no metal's line was checked."], "members": [{"member": "Al_B–v_N(+1)", "note": "The N is on or near a site of its own, 1.8 Å from the nearest part of the defect, and has 2 B at 1.40 to 1.43 Å and 1 Al at 1.77 Å. Another N's initial-state shift in r²SCAN is the other way, +2.08 eV against this one's -0.26.", "r²SCAN": -0.37, "HSE06": -0.36, "PBEsol": -0.33}, {"member": "Be_B–v_N(+2)", "note": "The N is on or near a site of its own, 1.6 Å from the nearest part of the defect, and has 2 B at 1.39 to 1.44 Å and 1 Be at 1.57 Å.", "r²SCAN": 0.21, "HSE06": 0.21, "PBEsol": 0.24}, {"member": "Be_B–v_N(-2)", "note": "The N is on or near a site of its own, 1.6 Å from the nearest part of the defect, and has 2 B at 1.40 to 1.41 Å and 1 Be at 1.60 Å.", "r²SCAN": -3.28, "HSE06": -3.32, "PBEsol": -3.16}, {"member": "Be_B–v_N(0)", "note": "The N is on or near a site of its own, 1.6 Å from the nearest part of the defect, and has 2 B at 1.40 to 1.42 Å and 1 Be at 1.56 Å.", "r²SCAN": -1.38, "HSE06": -1.38, "PBEsol": -1.32}, {"member": "C_B–v_N(-2)", "note": "The N is on or near a site of its own, 1.3 Å from the nearest part of the defect, and has 2 B at 1.44 to 1.49 Å and 1 C at 1.85 Å.", "r²SCAN": -2.05, "HSE06": -2.04, "PBEsol": -1.89}, {"member": "C_B–v_N(0)", "note": "The N is on or near a site of its own, 1.4 Å from the nearest part of the defect, and has 1 C at 1.38 Å and 2 B at 1.46 to 1.47 Å.", "r²SCAN": 0.7, "HSE06": 0.7, "PBEsol": 0.72}, {"member": "Mg_B–v_N(-2)", "note": "The N is on or near a site of its own, 1.9 Å from the nearest part of the defect, and has 2 B at 1.38 Å and 1 Mg at 1.92 Å.", "r²SCAN": -4.03, "HSE06": -4.09, "PBEsol": -3.89}, {"member": "Mg_B–v_N(0)", "note": "The N is on or near a site of its own, 1.9 Å from the nearest part of the defect, and has 2 B at 1.37 to 1.40 Å and 1 Mg at 1.90 Å.", "r²SCAN": -2.39, "HSE06": -2.42, "PBEsol": -2.29}, {"member": "Si_B–v_N(+2)", "note": "The N is on or near a site of its own, 1.7 Å from the nearest part of the defect, and has 2 B at 1.43 to 1.46 Å and 1 Si at 1.70 Å.", "r²SCAN": 1.65, "HSE06": 1.68, "PBEsol": 1.63}, {"member": "Si_B–v_N(-2)", "note": "The N is on or near a site of its own, 2.0 Å from the nearest part of the defect, and has 2 B at 1.42 Å and 1 Si at 1.96 Å.", "r²SCAN": -3.1, "HSE06": -3.14, "PBEsol": -3.0}], "agreement": {"margin": 0.1, "all methods": {"on_each_member's_sign": {"agree": 10, "disagree": 0}, "on_each_pair's_order": {"agree": 45, "disagree": 0}}, "HSE06 against r²SCAN": {"on_each_member's_sign": {"agree": 10, "disagree": 0}, "on_each_pair's_order": {"agree": 45, "disagree": 0}, "mean_difference": -0.012, "mean_absolute_difference_as_percent_of_the_mean_size": 1.1, "mean_absolute_difference_in_changes_between_members_as_percent_of_their_mean_size": 1.5}, "PBEsol against r²SCAN": {"on_each_member's_sign": {"agree": 10, "disagree": 0}, "on_each_pair's_order": {"agree": 45, "disagree": 0}, "mean_difference": 0.075, "mean_absolute_difference_as_percent_of_the_mean_size": 4.1, "mean_absolute_difference_in_changes_between_members_as_percent_of_their_mean_size": 3.1}}}, {"quantity": "the B 1s shift of the defect's own B, or else of the one whose bonds it changes most, or if our count of bonds finds none, of the one within 5.5 Å that has the largest initial-state shift, against its own site in the perfect crystal (or, if it's on none, the mean of the sites), in eV", "methods_and_checks": ["Each is a ΔSCF shift in VASP, with a whole core hole, on r²SCAN's structure in a cell of 168 sites, and is positive for a higher binding energy. A small v is a vacancy. This method missed its lab check: r²SCAN's shifts of hosts' atoms were a mean 56% off those measured for the same bonds at surfaces, at interfaces and in films, mostly too large at charged defects and too small at neutral ones, and its shifts of guests were 89% off. That of Si–H in silicon had the wrong sign, and no metal's line was checked. In our test on one pair of gas molecules, the frozen core of this PAW file for B made the B 1s shift 7% larger than all-electron ΔSCF's in PySCF."], "members": [{"member": "Al_B–v_N(+1)", "note": "The B is on or near a site of its own, 1.5 Å from the nearest part of the defect, and has 2 N at 1.40 to 1.43 Å.", "r²SCAN": 1.22, "HSE06": 1.38, "PBEsol": 1.26}, {"member": "Be_B–v_N(+2)", "note": "The B is on or near a site of its own, 1.9 Å from the nearest part of the defect, and has 2 N at 1.33 to 1.34 Å. With the hole the lowest empty level lies only 0.05 eV in r²SCAN above the highest filled one, at this k-point, and the far atoms feel only part of the charge that they do of a hole in the perfect crystal (56% in r²SCAN). So some charge may have fallen towards that hole, or another final state may lie close by, and this shift is less sure.", "r²SCAN": 3.33}, {"member": "Be_B–v_N(-2)", "note": "The B is on or near a site of its own, 1.2 Å from the nearest part of the defect, and has 2 N at 1.51 to 1.58 Å, 1 B at 1.92 Å and 1 Be at 2.10 Å.", "r²SCAN": -3.5, "HSE06": -3.5, "PBEsol": -3.11}, {"member": "Be_B–v_N(0)", "note": "The B is on or near a site of its own, 1.4 Å from the nearest part of the defect, and has 2 N at 1.43 to 1.45 Å. Another B's initial-state shift in r²SCAN is the other way, -0.49 eV against this one's +1.21.", "r²SCAN": 0.33, "HSE06": 0.46, "PBEsol": 0.4}, {"member": "C_B–v_N(-2)", "note": "The B is on or near a site of its own, 1.5 Å from the nearest part of the defect, and has 2 N at 1.47 to 1.57 Å and 1 C at 1.55 Å.", "r²SCAN": -2.49, "HSE06": -2.46, "PBEsol": -2.35}, {"member": "C_B–v_N(0)", "note": "The B is on or near a site of its own, 1.3 Å from the nearest part of the defect, and has 2 N at 1.46 to 1.53 Å and 1 B at 1.99 Å.", "r²SCAN": -0.39, "HSE06": -0.26, "PBEsol": -0.3}, {"member": "Mg_B–v_N(-2)", "note": "The B is on or near a site of its own, 1.2 Å from the nearest part of the defect, and has 2 N at 1.49 to 1.62 Å and 1 B at 1.86 Å.", "r²SCAN": -3.76, "HSE06": -3.78, "PBEsol": -3.37}, {"member": "Mg_B–v_N(0)", "note": "The B is on or near a site of its own, 1.4 Å from the nearest part of the defect, and has 2 N at 1.42 to 1.46 Å.", "r²SCAN": -0.02, "HSE06": 0.11, "PBEsol": 0.06}, {"member": "Si_B–v_N(+2)", "note": "The B is on or near a site of its own, 1.5 Å from the nearest part of the defect, and has 2 N at 1.39 to 1.40 Å.", "r²SCAN": 2.5, "HSE06": 2.69, "PBEsol": 2.47}, {"member": "Si_B–v_N(-2)", "note": "The B is on or near a site of its own, 1.9 Å from the nearest part of the defect, and has 2 N at 1.43 to 1.48 Å and 1 Si at 1.94 Å.", "r²SCAN": -4.14, "HSE06": -4.1, "PBEsol": -3.9}], "agreement": {"margin": 0.1, "all methods": {"on_each_member's_sign": {"agree": 8, "disagree": 0, "too_close_to_tell": 1}, "on_each_pair's_order": {"agree": 36, "disagree": 0}}, "HSE06 against r²SCAN": {"on_each_member's_sign": {"agree": 8, "disagree": 0, "too_close_to_tell": 1}, "on_each_pair's_order": {"agree": 36, "disagree": 0}, "mean_difference": 0.0878, "mean_absolute_difference_as_percent_of_the_mean_size": 4.5, "mean_absolute_difference_in_changes_between_members_as_percent_of_their_mean_size": 3.1}, "PBEsol against r²SCAN": {"on_each_member's_sign": {"agree": 8, "disagree": 0, "too_close_to_tell": 1}, "on_each_pair's_order": {"agree": 36, "disagree": 0}, "mean_difference": 0.157, "mean_absolute_difference_as_percent_of_the_mean_size": 8.0, "mean_absolute_difference_in_changes_between_members_as_percent_of_their_mean_size": 6.1}}}]}